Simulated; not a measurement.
{"formula": "RbCdAsO4", "space_group": "R-3", "property": "effective masses", "method": {"name": "r²SCAN without spin–orbit coupling or phonons, as the bare bands' conductivity masses, averaged over each edge's carriers at 300 K", "program": "The DFT code and BoltzTraP2 26.3.1", "known_error": "We have no test on bands as narrow as its holes', whose masses depend strongly on the functional, and whose real carriers often hop as small polarons, while in our tests the electrons' masses of 12 semiconductors were 8% off HSE06's."}, "notes": ["A carrier's mass is the harmonic mean over directions.", "The distance to the next band is the least at one k-point, among the states within 0.1 eV of the edge.", "Values are capped at 50 mₑ. A heavier mass is only rough, and the interpolation's noise can make it far too light.", "Coordinates of k are in the reciprocal axes of the conventional cell.", "The remaining notes are on the crystal's structure and ground state.", "The gap in r²SCAN is typically 20 to 30% too narrow, by our tests."], "caution": "The crystal's structure or ground state is in some doubt; see the notes after the results.", "values": {"electron_mass_mₑ": 0.45, "electron_masses_by_direction_mₑ": {"in the ab plane": 0.38, "along c": 0.7}, "electron_density_of_states_mass_mₑ": 0.45, "effective_density_of_conduction_states_at_300_K_per_cm3": 7.6e+18, "conduction_bottom_at": "Γ", "distance_to_the_next_conduction_band_eV": 2.06, "hole_mass_mₑ": 7.3, "hole_masses_by_direction_mₑ": {"in the ab plane": 5.0, "along c": "over 50"}, "hole_density_of_states_mass_mₑ": 9.4, "effective_density_of_valence_states_at_300_K_per_cm3": 7.2e+20, "valence_top_at": "near k = (0.33, 0.33, 0.3)", "distance_to_the_next_valence_band_eV": 0.06}, "structure": {"cell": {"a": 5.359, "c": 30.061}, "sites": [["Rb", "6c", 0, 0, 0.2111], ["Cd", "6c", 0, 0, 0.3385], ["As", "6c", 0, 0, 0.0625], ["O", "6c", 0, 0, 0.118], ["O", "18f", 0.018, 0.3103, 0.956]], "relaxed_in": "r²SCAN", "starting_structure": "a guess, made by putting other elements into another crystal's structure, and relaxing or resizing it with learned potentials"}, "ground_state": {"method": "r²SCAN", "program": "dft", "energy_above_hull_meV_per_atom": 0, "magnetic_order": "none"}, "notes_on_the_results": {"notes": ["Holes, whose edge lies at a point near k = (0.33, 0.33, 0.3): 4.96 mₑ in the ab plane and 130 along c, with a harmonic mean of 7.30. Their density-of-states mass, with all bands and valleys, is 9.40 mₑ. At the edge's own wavevector, the next band lies 0.18 eV lower. Among the states within 0.1 eV of the edge, that vertical distance falls to about 0.06 eV.", "The remaining notes are on the crystal's structure and ground state.", "Learned potentials relaxed some other structures of this formula and put them higher, and DFT didn't calculate them, so one may still be lower."]}, "run_times": {"this_property": ["r²SCAN single point with band energies, 2 runs (14 atoms, 49 k-points): 11 s (bands at 1 k-point) and 25 s (bands at 46 k-points) on 4 vCPUs (Intel Xeon).", "r²SCAN single point with band energies, 4 runs (14 atoms, 49 k-points): from 10 s (bands at 137 k-points) to 18 s (bands at 320 k-points) on 16 vCPUs (Intel Xeon), summing to 56 s.", "BoltzTraP2, band interpolation and Boltzmann transport (14 atoms, 6 bands, 236 irreducible k-points): 7 s on 4 vCPUs (AMD EPYC).", "Together these used 18 vCPU-minutes."]}}